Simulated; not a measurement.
{"film": "amorphous In–Ga–Zn oxide (In:Ga:Zn = 2:2:1)", "defect": "one added F", "series": "Added F atoms in amorphous In–Ga–Zn oxide (In:Ga:Zn = 2:2:1), from site to site", "method": "Plane-wave PAW DFT in our DFT code, at the one k-point (¼, ¼, ¼) and at the film's own fixed lattice. r²SCAN found the structures, with the middle of a smooth cutoff at 330 eV in the searches and then at 540 eV. HSE06, DD-PBE0 and HISS are single points at those structures, at 510 eV. DD-PBE0 has 1/ε∞ = 0.278 of exact exchange, by the film's calculated ε∞, and HISS is a double range-separated hybrid. An even number of electrons was relaxed without spin, and then tested for a lower magnetic state in r²SCAN, but not in the hybrids. \"HSE06, relaxed\" is no single point, but has each structure converged again in HSE06. At each charge DFT relaxed starting structures about the site. Where a first round of those gave a form of the wanted sort, with an even number of electrons, a learned potential proposed more. The lowest form of that sort was taken, which needn't be the lowest in the cell. Where hops were searched, it then settled, step by step, into any lower minimum that it reaches with its charge kept, either over less than 0.2 eV or, if that minimum is no hop away, by a way no higher than its lowest hop. The film wasn't annealed about it. Only the ion F⁻ was searched, between the film's atoms or in the place of an O that it pushes out. The first starts lay within about 3.5 Å of the chosen O, and were followed wherever they relaxed to. A hop moves the defect by over 1.5 Å, or changes which anions are bonded to each other. It keeps its charge all the way, and in r²SCAN has a barrier back of at least 0.15 eV. Ways on which the charge leaves for a band weren't aimed at, and don't count. A move of under 2.5 Å counts only if the ion both loses a metal and gains one. Changing places with an O was hardly searched. A hop may only cross the void that it's in, and leaving that can take several times as much, so the lowest doesn't show how mobile it is. A hop's barrier is r²SCAN's highest saddle over the start, with no zero-point energy or correction for images. Where it has several, those within 0.1 eV of that one were tested too, and some lower ones, as where its prefactor is large. Its rate adds the waiting time over any of them that lengthens the wait by a quarter or more in some method. An untested one may still be the slowest. A rate is along that one way, and counts no time in any minimum but the start. A hop's end may fall further. A single hop may be undone, so these aren't the activation energies of diffusion. Climbing-image nudged elastic bands (NEBs) ran towards the likeliest neighbouring minima. A saddle was sought at each hump, and any that converged was relaxed down both sides, until saddles, or NEBs with no hump, joined the two ends, or a few rounds had run. The lowest hops found are given, with each sort of end in turn. Rates are from harmonic transition-state theory with quantum modes and no thermal expansion, times Skodje and Truhlar's tunnelling factor for a parabolic barrier. A prefactor is one saddle's rate divided by exp(−barrier/kT), so it includes the zero-point energy, which the barrier leaves out. Every method's rate has r²SCAN's prefactor, in which any other mode within 15 cm⁻¹ of zero counts as 15. The modes are the whole cell's, at the lower cutoff. Structures and charges are r²SCAN's. A way that was still unjoined after a few rounds of NEBs was dropped, unless those put it under every joined hop, in which case more were run. In, Ga and Zn count as bonded to O, F or N within 2.65, 2.35 and 2.5 Å, and to Cl within 0.35 more. Two anions are bonded within 2.1 Å, or 2.3 with Cl. A metal's count of O leaves out an added O₂. Its bond to O is broken or made if it passes that length by 0.15 Å on both sides.", "film's_making": "The film is modelled by 8 cubic, periodic and stoichiometric cells of 168 atoms, with no surface and no hydrogen of their own. A learned potential cooled each from a melt, at 10 K/ps from 1,900 to 700 K, at no pressure. r²SCAN relaxed the cells to zero pressure, though a cube keeps a shear stress of about 1 GPa, and aged them: it put a vacancy (neutral, and +2) or a proton at each O, or a hydride beside each metal atom, relaxed, undid that and relaxed again, and kept any form that was over 0.04 eV lower with no O–O or metal–metal bond. A wider search can still find lower ones. A sputtered or ALD film isn't made so, and its structure may differ.", "known_errors": "At 14 sites of seven such defects in two compositions, r²SCAN's search was repeated with about twice the starts and paths. Two, of F and Cl in an O's place, found lower starts and hadn't ended. Of the others' 14 lowest barriers, eight stayed within 0.05 eV, and six fell, by 3 to 23%, so a lower hop is often missed. Converged again in cells four times as large, in r²SCAN at the lower cutoff, 13 barriers moved by 0.06 eV (root mean square; 4% of their mean), and one of them by about 20%. Another, which moves 26 atoms, didn't converge there. At the same structures, 94 r²SCAN barriers, none of them O₂'s, differed in VASP by 0.05 eV (root mean square; 4% of their mean), and the oxide ion's by 9%. Against the RPA at the same structures, 131 barriers of F, Cl, N₂ and the oxide ion differed by 8% in r²SCAN, 4% in HSE06, 5% in DD-PBE0 and 14% in HISS (root mean squares, over their mean of 1.3 eV). These defects' prefactors weren't tested, and nor was the harmonic approximation.", "lab_check": "We know of no measured barrier or rate that is surely this defect's, so these values are unchecked.", "cell": {"atoms": "In28 Ga28 Zn14 O98", "side_Å": 12.98, "film's_density_g/cm³": 5.88}, "site": "cell 8, site 84, an O that was chosen at random, apart from its cell's others", "charges": [{"charge": "−1", "start": {"it_is": "a fluoride ion", "its_anions": [{"atom": "F", "its_metals_(and_how_many_O_each_has)": "In at 2.13 Å (4 O), In at 2.16 Å (6 O)", "Bader_charge_e": -0.79}]}, "search": "21 relaxations at neighbouring places, 26 NEBs and 42 saddles, some of which may be the same", "hops": [{"hop": "F moves to another place", "its_move_Å": 2.37, "its_metals": {"kept": "In", "lost": "In", "gained": "Ga"}, "saddles_on_the_way": 2, "film's_change": {"furthest_move": "F by 2.37 Å", "move_over_0.5_Å": "1 F and 3 O", "bonds_broken": "1 Ga–O and 1 Zn–O", "bonds_made": "1 In–O and 1 Zn–O"}, "saddle": {"its_unstable_mode_moves_most": "F", "its_anions": [{"atom": "F", "its_metals_(and_how_many_O_each_has)": "In at 2.05 Å (5 O), Zn at 2.33 Å (4 O)", "Bader_charge_e": -0.8}], "atoms_within_3.5_Å_of_the_moving_F_xyz": "F 0.00 0.00 0.00; In 0.45 1.97 -0.38; Zn 2.02 -1.03 -0.54; O -1.19 -1.84 1.40; Zn -0.66 -2.50 -0.36; O 0.72 -1.90 -1.70; O 2.36 0.95 -0.88; O 1.90 -1.44 1.36; O -1.68 1.99 -1.03; O -0.75 2.31 1.44; Ga 0.36 -1.56 2.36; Ga -2.18 0.75 -2.29; Ga -2.38 2.21 0.68; Ga -2.71 -0.94 1.85; Ga 0.59 -0.91 -3.23; O -3.21 0.62 1.05; O 1.86 2.71 1.19; O -0.75 0.36 -3.40", "imaginary_wavenumber_cm⁻¹": 76}, "end": {"it_is": "a fluoride ion", "its_anions": [{"atom": "F", "its_metals_(and_how_many_O_each_has)": "Ga at 2.07 Å (4 O), In at 2.17 Å (5 O)", "Bader_charge_e": -0.8}]}, "end_over_the_start_eV": {"r²SCAN": 0.39, "HSE06": 0.34, "DD-PBE0": 0.34, "HISS": 0.33, "HSE06, relaxed": 0.34}, "barrier_eV": {"r²SCAN": 0.63, "HSE06": 0.57, "DD-PBE0": 0.56, "HISS": 0.51, "HSE06, relaxed": 0.57}, "barrier's_range_across_methods": {"eV": 0.11, "percent_of_their_mean": 20}, "zero-point_change_eV": 0.01, "rates": {"100 °C": {"prefactor_THz": 3.3, "log10_of_the_rate_per_second": {"r²SCAN": 4.1, "HSE06": 4.8, "DD-PBE0": 5.0, "HISS": 5.6, "HSE06, relaxed": 4.9}, "range_in_decades": 1.5}, "250 °C": {"prefactor_THz": 3.7, "log10_of_the_rate_per_second": {"r²SCAN": 6.5, "HSE06": 7.1, "DD-PBE0": 7.2, "HISS": 7.6, "HSE06, relaxed": 7.1}, "range_in_decades": 1.1}, "400 °C": {"prefactor_THz": 3.8, "log10_of_the_rate_per_second": {"r²SCAN": 7.9, "HSE06": 8.3, "DD-PBE0": 8.4, "HISS": 8.7, "HSE06, relaxed": 8.3}, "range_in_decades": 0.8}}}, {"hop": "F changes places with an O", "its_move_Å": 3.3, "its_metals": {"kept": "In", "lost": "In", "gained": "Ga2"}, "saddles_on_the_way": 1, "film's_change": {"furthest_move": "F by 3.30 Å", "move_over_0.5_Å": "1 F and 1 O", "bonds_broken": "1 Ga–O", "bonds_made": "1 In–O"}, "saddle": {"its_unstable_mode_moves_most": "F", "its_anions": [{"atom": "F", "its_metals_(and_how_many_O_each_has)": "Ga at 2.12 Å (4 O), In at 2.17 Å (5 O), Ga at 2.26 Å (4 O)", "Bader_charge_e": -0.8}], "atoms_within_3.5_Å_of_the_moving_F_xyz": "F 0.00 0.00 0.00; Ga -0.88 1.14 -1.56; In 1.73 1.20 0.53; Ga -1.34 -1.76 -0.46; O -2.01 -0.31 -1.34; O 0.73 1.99 -1.21; O 1.71 -1.34 1.48; O -1.44 -1.86 1.37; O 0.23 -2.55 -1.03; O 0.86 1.49 2.39; Ga 1.70 -2.51 0.08; O -0.07 0.46 -3.17", "imaginary_wavenumber_cm⁻¹": 58}, "end": {"it_is": "a fluoride ion", "its_anions": [{"atom": "F", "its_metals_(and_how_many_O_each_has)": "Ga at 2.07 Å (4 O), Ga at 2.13 Å (4 O), In at 2.39 Å (6 O)", "Bader_charge_e": -0.82}]}, "end_over_the_start_eV": {"r²SCAN": 0.23, "HSE06": 0.21, "DD-PBE0": 0.21, "HISS": 0.21, "HSE06, relaxed": 0.2}, "barrier_eV": {"r²SCAN": 1.28, "HSE06": 1.22, "DD-PBE0": 1.22, "HISS": 1.26, "HSE06, relaxed": 1.22}, "barrier's_range_across_methods": {"eV": 0.06, "percent_of_their_mean": 5}, "zero-point_change_eV": 0.01, "rates": {"100 °C": {"prefactor_THz": 3.2, "log10_of_the_rate_per_second": {"r²SCAN": -4.8, "HSE06": -4.0, "DD-PBE0": -4.0, "HISS": -4.5, "HSE06, relaxed": -4.0}, "range_in_decades": 0.9}, "250 °C": {"prefactor_THz": 3.6, "log10_of_the_rate_per_second": {"r²SCAN": 0.2, "HSE06": 0.8, "DD-PBE0": 0.8, "HISS": 0.4, "HSE06, relaxed": 0.8}, "range_in_decades": 0.6}, "400 °C": {"prefactor_THz": 3.8, "log10_of_the_rate_per_second": {"r²SCAN": 3.0, "HSE06": 3.4, "DD-PBE0": 3.4, "HISS": 3.2, "HSE06, relaxed": 3.5}, "range_in_decades": 0.5}}}], "barriers_of_the_other_hops_that_were_found,_in_r²SCAN_at_the_lower_cutoff_eV": [1.32, 1.46, 1.78, 1.8, 1.9, 2.54]}], "note_on_the_runs": "A run of rough relaxations has up to four, with the time of all and the steps of the longest.", "run_times": ["rough r²SCAN relaxations of a search, in our DFT code, 6 runs (169 atoms): 139 to 1,463 s each on 4 vCPUs (AMD EPYC, Intel Xeon).", "rough r²SCAN bands, with their saddles and descents, in our DFT code, 26 runs (169 atoms): 417 to 7,317 s each on 4 vCPUs (AMD EPYC, Intel Xeon).", "r²SCAN saddle search and single point, in our DFT code, 2 runs (169 atoms): 242 to 296 s each on 8 vCPUs (AMD EPYC).", "single points in HSE06, DD-PBE0, HISS, with the search for lower states, in our DFT code, 4 runs (169 atoms): 44 to 65 s each on one H100.", "HSE06 saddle search and single point, in our DFT code, 2 runs (169 atoms): 38 to 41 s each on one H100.", "r²SCAN relaxation and single point, in our DFT code, 2 runs (169 atoms): 241 to 385 s each on 8 vCPUs (AMD EPYC, Intel Xeon).", "HSE06 relaxation and single point, in our DFT code, 2 runs (169 atoms): 29 to 37 s each on one H100.", "the whole cell's rough r²SCAN force constants, by finite differences, in our DFT code, 3 runs (169 atoms): 216 to 222 s each on one H100."]}